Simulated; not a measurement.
{"formula": "Cs(NH3)2NH2", "space_group": "C222_1", "property": "band gap", "method": {"name": "HSE06, without phonons or spin–orbit coupling, but for the values that name the coupling", "program": "dft", "known_error": "In our tests on 150 semiconductors to which it gave 1 to 4 eV, HSE06 missed the measured gap by 0.3 eV on average, and was up to about 1 eV too narrow in ionic ones."}, "notes": ["Coordinates of k are in the reciprocal axes of the conventional cell."], "values": {"band_gap_eV": 3.61, "gap_type": "direct", "valence_top_at": "Γ", "conduction_bottom_at": "Γ", "least_direct_gap_eV": 3.61, "band_gap_with_spin_orbit_eV": 3.61}, "structure": {"cell": {"a": 7.051, "b": 10.128, "c": 7.305}, "sites": [["Cs", "4b", 0, 0.0419, 0.25], ["N", "4a", 0.6582, 0, 0], ["N", "8c", 0.2476, 0.3038, 0.4295], ["H", "8c", 0.0664, 0.4961, 0.8913], ["H", "8c", 0.1184, 0.3272, 0.4837], ["H", "8c", 0.2287, 0.3103, 0.2915], ["H", "8c", 0.2234, 0.294, 0.9598]], "relaxed_in": "r²SCAN+rVV10", "starting_structure": "a guess, made by putting other elements into another crystal's structure, and relaxing or resizing it with learned potentials"}, "ground_state": {"method": "r²SCAN+rVV10", "program": "dft", "energy_above_hull_meV_per_atom": 16, "band_gap_eV": 2.63, "magnetic_order": "none"}, "notes_on_the_results": {"notes": ["The valence bands are as high at a point near k = (0.21, 0, 0), to within 0.01 eV.", "Spin–orbit coupling doesn't change the gap in r²SCAN on this structure, and so is taken not to change HSE06's."]}, "run_times": {"this_property": ["HSE06 single point with band energies (24 atoms, 48 k-points, bands at 4 k-points): 16 s on 16 vCPUs (AMD EPYC).", "r²SCAN single point, 2 runs (24 atoms): 13 s (48 k-points) and 26 s (144 k-points) on 4 vCPUs (Intel Xeon).", "r²SCAN single point with band energies (24 atoms, 48 k-points, bands at 53 k-points): 14 s on 16 vCPUs (Intel Xeon).", "r²SCAN single point with band energies (24 atoms, 48 k-points, bands at 11 k-points): 15 s on 4 vCPUs (Intel Xeon).", "r²SCAN+SOC single point with band energies (24 atoms, 48 k-points, with a search for the band edges over many further k-points): 20 s on 16 vCPUs (AMD EPYC).", "Together these used 17 vCPU-minutes.", "Of these, the runs added for a study of the band edges with spin–orbit coupling (methods run: r²SCAN, r²SCAN+SOC) used 13 vCPU-minutes.", "A calculation may also rest on runs that weren't added for it."]}}